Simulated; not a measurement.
{"property": "binding of a point defect to a dislocation", "host": "W", "host_structure": "bcc", "dislocation": "⟨100⟩ edge dislocation", "burgers_vector": "⟨100⟩, 3.15 Å long", "line": "⟨011⟩", "glide_plane": "{011}", "defect": "Rh in place of W", "series": ["Substitutes for W, and its vacancy, at the ⟨100⟩ edge dislocation in W, by defect", "Rh in place of W at the dislocations of W, by dislocation", "Substitutional Rh at the ⟨100⟩ edge dislocation in bcc elements, by host"], "definition": "The defect's energy in the perfect crystal less that at its best place found at the core, each over the same cell without it, so that a positive value means attraction. The defect is defined by the atoms added and removed, and may take any shape.", "cell": "A periodic cell of 588 atoms, 8.9 Å long along the line, has two straight dislocations of opposite sign. Each lies 20 Å from the nearest other, and the cell was strained to cancel its mean normal stresses across the line, which leaves shear stresses of up to 0.7 GPa. One dislocation takes the defect.", "method": "Plane-wave PAW DFT in our DFT code, at 0 K, with no vibrations or spin–orbit coupling. Every run has a cutoff of 330 eV (the middle of its fade, and below the program's default for many elements), with our DFT code's larger frozen core for W, and Gaussian smearing of 0.25 eV. PBEsol relaxed the structures, at its own lattice. The values in r²SCAN and RPBE are single points on those, scaled to each one's own volume. Each supercell's energy follows our DFT code's search for lower electronic states, magnetic ones included. The reference is a perfect supercell of 252 atoms with the same length along the line. Forces are under 0.02 eV/Å, with the atoms over 11 Å across the line from the defect held, on a 1×1×2 k-mesh that is shifted by a quarter step. Half-shifted meshes of 2×2×7 and 3×3×7 in the two cells, run from the same moments with no new search, change PBEsol's binding by -0.03 eV, which is added to each method's value. They also decide between places within 0.08 eV.", "search": "At the core the learned potential PET-MAD made 47 relaxations, from unlike sites and from random leaps. DFT relaxed 4 structures: the lowest of those and some sites picked for their strain or bonding. The perfect crystal was searched likewise, with 1 in DFT.", "known_errors": "This kind of calculation narrowly missed its check against measurements. r²SCAN gave 9 of 13 bindings within a factor of 1.5 (median error 18%), while H in Al, N in Fe, O in Ta and Ag in Al were 36 to 70% too weak. Differences between like cases had 13 of 16 signs right, but a median error of 53%, where 50% was allowed. That covers only the hosts Al, Fe, Ni, Cu, Ag, Ta and W. In a test with embedded-atom potentials, this cell bound a vacancy 3% more strongly in W and 0% more strongly in Fe than a cell over twice as wide. In 5 DFT repeats, a line at least half as long again changed the binding by 0.015 eV (3%) on average. In 11 random cases, a search twice as wide and from another seed changed none by over 0.03 eV (3%). On nine bindings in Al, Cu, Mo and W, eight of them in smaller cells, r²SCAN in VASP differed by 0.012 eV (2%) on average, and by at most 0.035 eV (9%). On 27 in Al, Nb and Ta it differed by 0.029 eV (4%) on average, and most for Fe, whose moments differed too: by 0.12 eV (14%) in Ta, and by 0.23 eV in Nb, where our DFT code found no binding. In 58 tests of r²SCAN, PBEsol and RPBE on small cells, these settings gave forces within 0.5% of those at 600 eV with the default cores.", "binding_energy_eV": {"PBEsol": 1.89, "r²SCAN": 1.97, "RPBE": 1.78}, "agreement": "All find attraction. They span 0.19 eV, or 10% of their mean size.", "by_place": {"about": "PBEsol's binding at each unlike place that it relaxed, on the relaxations' mesh, plus the finer meshes' change of the best place's binding. So the other rows can be 0.1 eV off.", "columns": ["x from the core's middle (Å)", "y", "the clean site's volume (% over the crystal's)", "nearest atoms", "binding (eV)"], "rows": [[0.8, -1.5, -5.7, "11 W at 2.56–3.04 Å", 1.89], [-0.7, -1.3, 0.9, "11 W at 2.60–3.16 Å", 1.68], [0.8, 1.5, 24.5, "5 W at 2.48–2.71 Å", 1.54], [16.0, -0.6, -0.1, "14 W at 2.74–3.14 Å", 0.0, "between the dislocations"]]}, "structures_in_PBEsol": {"about": "Of the main states. Atoms are given in Å from the guest, with z along the line, and at the core y normal to {011}. The crystal's nearest neighbours are 2.73 Å apart. A Löwdin charge depends on its basis, and suits only a comparison of the two places.", "clean_core": {"atoms_unlike_the_crystal's_by_common_neighbour_analysis_in_4.46_ang_of_line": {"other": 10}}, "at_the_core": {"ang_from_the_core's_middle": 1.7, "side": "the extra half-plane's (compressed)", "clean_site's_Voronoi_volume_percent_over_the_crystal's": -5.7, "nearest_atoms": "11 W at 2.56–3.04 Å", "ang_off_its_site": 0.09, "host_atoms_that_moved_over_0.3_bonds": 0, "Lowdin_charge_e": 0.21, "moment_added_to_the_cell_muB": 0.0, "atoms": ["Rh 0.00 0.00 0.00", "W 0.53 2.50 0.00", "W 1.50 -2.08 0.00", "W -1.53 -2.05 0.00", "W 1.32 0.24 -2.26", "W 1.32 0.24 2.26", "W -1.39 0.28 -2.23", "W -1.39 0.28 2.23", "W 2.73 0.35 0.00", "W -2.75 0.43 0.00", "W -0.01 -2.08 -2.21", "W -0.01 -2.09 2.21"]}, "in_the_perfect_crystal": {"nearest_atoms": "14 W at 2.75–3.12 Å", "ang_off_its_site": 0.0, "host_atoms_that_moved_over_0.3_bonds": 0, "Lowdin_charge_e": 0.23, "moment_added_to_the_cell_muB": 0.0, "atoms": ["Rh 0.00 0.00 0.00", "W -1.59 2.25 0.00", "W 1.59 -2.25 0.00", "W -1.59 0.00 -2.25", "W -1.59 -2.25 0.00", "W 1.59 2.25 0.00", "W 1.59 0.00 -2.25", "W 1.59 0.00 2.25", "W -1.59 0.00 2.25", "W 0.00 2.20 -2.20", "W 3.12 0.00 0.00", "W -3.12 0.00 0.00", "W 0.00 -2.20 -2.21", "W 0.00 -2.20 2.21", "W 0.00 2.20 2.21"]}}, "run_times": ["PBEsol relaxation of the host alone in the dipole's cell, with a search for lower electronic states, in our DFT code (588 atoms): 131 s on one H200.", "a search of a defect's sites and shapes, with the learned potential PET-MAD, 2 runs (252 to 588 atoms): 76 to 240 s each on 16 vCPUs (Intel Xeon).", "PBEsol relaxation of the defect in the dipole's cell, with a search for lower electronic states, in our DFT code, 4 runs (588 atoms): 119 to 137 s each on one H100.", "PBEsol single point of the host alone in the dipole's cell, on a finer mesh, in our DFT code (588 atoms): 66 s on one H200.", "PBEsol single point of the defect in the dipole's cell, on a finer mesh, in our DFT code (588 atoms): 70 s on one H100.", "r²SCAN single point of the defect in the dipole's cell, with a search for lower electronic states, in our DFT code (588 atoms): 186 s on one H100.", "r²SCAN single point of the host alone in the dipole's cell, with a search for lower electronic states, in our DFT code (588 atoms): 182 s on one H200.", "RPBE single point of the defect in the dipole's cell, with a search for lower electronic states, in our DFT code (588 atoms): 101 s on one H100.", "RPBE single point of the host alone in the dipole's cell, with a search for lower electronic states, in our DFT code (588 atoms): 100 s on one H200.", "PBEsol relaxation of the host alone in the perfect supercell, with a search for lower electronic states, in our DFT code (252 atoms): 553 s on 16 vCPUs (AMD EPYC).", "PBEsol relaxation of the defect in the perfect supercell, with a search for lower electronic states, in our DFT code (252 atoms): 27 s on one H100.", "PBEsol single point of the host alone in the perfect supercell, on a finer mesh, in our DFT code (252 atoms): 38 s on one H200.", "PBEsol single point of the defect in the perfect supercell, on a finer mesh, in our DFT code (252 atoms): 27 s on one H100.", "r²SCAN single point of the defect in the perfect supercell, with a search for lower electronic states, in our DFT code (252 atoms): 41 s on one H100.", "r²SCAN single point of the host alone in the perfect supercell, with a search for lower electronic states, in our DFT code (252 atoms): 1,137 s on 16 vCPUs (AMD EPYC).", "RPBE single point of the defect in the perfect supercell, with a search for lower electronic states, in our DFT code (252 atoms): 24 s on one H100.", "RPBE single point of the host alone in the perfect supercell, with a search for lower electronic states, in our DFT code (252 atoms): 642 s on 16 vCPUs (AMD EPYC)."]}